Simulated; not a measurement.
{"reaction": "Al(CH3CH(CH3)O)(CH3)2 + Br → Al(CH3CH(CH3)O)(CH2)(CH3) + HBr", "what": "Abstraction in the gas: Br takes H from C.", "abbreviations": {"CH3CH(CH3)O": "isopropoxide"}, "about": "One reaction of two uncharged molecules in the gas. The first is a precursor for atomic layer or chemical vapour deposition, a fragment of one or the product of its earlier exchanges, and the other a co-reactant, etchant, by-product or radical that it may meet. Such reactions run where doses overlap, and are only analogues of those on a surface. The reaction was listed by rule, so the same pair may react faster in another way, and its molecules may never have been made. Each is taken as a monomer, though some, such as BH3 and many of Al's, dimerise. Formulas show which atoms are joined, and no multiple bonds.", "method": {"program": "PySCF 2.15.1, in Gaussian basis sets with density fitting. Elements beyond Kr have scalar-relativistic core potentials, and lighter ones no relativity.", "search": "The learned potential OrbMol-v2 searched each molecule's shapes, conformers and spins. It sought the path from random guesses with the bonds half made, and by drawing the free molecules together, and followed each saddle down on both sides. Isomers of one complex are taken to interconvert freely.", "structures": "The lowest few forms of each molecule and the lowest path's saddles were relaxed in ωB97X-D3(BJ), in def2-TZVP with def2-SVP on C and H. So were that path's intermediates, and the reactants' complex and the deepest one where the potential binds them by over 34 kJ/mol, in one whole spin. That functional also gave the harmonic vibrations (by finite differences), the dipoles, the Mayer bond orders and the Hirshfeld charges, whose free atoms are spherical, spin-restricted Hartree–Fock ones.", "energies": "Single points on those structures in def2-TZVPD, with no counterpoise correction. ωB97M-V is the main method, and each molecule has the spin that is lowest in it. Open shells are unrestricted, and so is a singlet saddle, pair's complex or molecule with a partly filled d shell, where ωB97X-D3(BJ) finds that lower. Those states were tested for stability only in that functional, from which the others start. The d⁰ molecules of Cr, Ru and Os were tested too, unless a doubt says otherwise, but are taken as open shells only where all four functionals prefer that by 8 kJ/mol or more, since exact exchange favours it. Other singlet molecules are restricted and untested. r²SCAN has no exact exchange, and usually puts barriers too low. Spin–orbit coupling is left out, but for the levels of free O, OH and halogen atoms, which are from separate first-order PBE0 runs in our DFT code.", "CCSD(T)": "On restricted Hartree–Fock orbitals with a frozen core, in def2-TZVPP, plus MP2's change on going to def2-QZVPP. It isn't extrapolated to a complete basis. Transition metals' outer s and p shells, and the d shells of Ga to Br and In to I, are correlated in these valence bases with no counterpoise correction, which overbinds their saddles and complexes (by up to 26 kJ/mol, or 39%, in a few tests in MP2).", "thermal_terms": "Ideal gases at 1 bar, of rigid rotors with unscaled harmonic vibrations, each in one conformer. The entropy of modes under about 100 cm⁻¹ is damped by Grimme's formula. All the methods share these terms.", "rates": "Transition-state theory from the free reactants over each saddle, with Eckart's tunnelling. That is in series with their meeting, as hard spheres 5 Å across, and with the products' parting, by detailed balance with such a meeting (or for a single product, with its falling apart at kT/h). They're forward rates, in the limit of high pressure, with any complex in a steady state. An error of 10 kJ/mol changes one eightfold at 300 °C. The shared entropies' error can be tenfold too, and isn't in the spread."}, "known_errors": ["Against measurements on small molecules, ωB97M-V missed three of our five marks. Its reaction enthalpies are off by 7 kJ/mol on average (8%) in 27 cases with no transition metal, which passed, and by 20 (24%) in 14 with one, which missed. Its 16 rates of abstraction are off threefold on average, which passed. Its 12 other rates are off twentyfold, and their changes between like cases by 106%, which missed. The worst are its only two of transition metals: Ti(NMe2)4 with NH3 is ten million times too slow, for no known reason, and Fe(CO)4 with H2, which changes spin, 20,000 times too fast. Its 20 activation energies are off by 7 kJ/mol (42%), which missed. In that order CCSD(T), which lacks that Ti case, is off by 6%, 16%, elevenfold, eightfold and 21%. Four more cases have no calculated rate. Nearly all the rates are of silanes and germanes, and none is of Mo, W, Ru, Rh or Ir, nor of an exchange between centres, a silylation, an addition to an oxo or a transfer of O.", "In 47 random cases with a rate, most of them small, a separate search from other random starts gave one over ten times higher in 1 (2%), by 300,000 times, and over ten times lower in 2.", "DFT refines only the potential's lowest saddle for a stage, unless that fails. "], "molecules": {"Al(CH3CH(CH3)O)(CH3)2": {"spin": "singlet", "reacting_bonds": ["C–H 1.10 Å, order 0.93"], "charges_e": ["Al +0.61", "C -0.31"], "dipole_D": 0.99, "symmetry_number": 1}, "Br": {"spin": "doublet", "dipole_D": 0.0, "symmetry_number": 1}, "Al(CH3CH(CH3)O)(CH2)(CH3)": {"spin": "doublet", "charges_e": ["Al +0.58"], "dipole_D": 1.12, "symmetry_number": 1}, "HBr": {"spin": "singlet", "reacting_bonds": ["Br–H 1.42 Å, order 0.99"], "charges_e": ["Br -0.10"], "dipole_D": 0.95, "symmetry_number": 1}}, "reaction_enthalpy_at_298_K_kJ_mol": {"ωB97M-V": 56.3, "PW6B95-D3(BJ)": 51.0, "PBE0-D3(BJ)": 45.2, "r²SCAN-D4": 32.3, "CCSD(T)": 46.5, "range": "24.0 kJ/mol, 52% of their mean size", "signs": "agree"}, "of_which_zero_point_kJ_mol": -17.0, "reaction_entropy_at_298_K_J_mol_K": 20.5, "ωB97M-V_reaction_free_energy_at_1_bar_kJ_mol": {"100 °C": 48.3, "200 °C": 45.6, "300 °C": 42.8, "400 °C": 39.9}, "paths": [{"whole_spin": "doublet", "tries": 200, "path": "The lowest found. A lower one may exist.", "stages": [{"saddle_between": "the reactants' complex and the products' complex, by descents in DFT", "imaginary_mode_cm-1": "158i", "enthalpy_over_the_free_reactants_at_298_K_kJ_mol": {"ωB97M-V": 38.0, "PW6B95-D3(BJ)": 30.6, "PBE0-D3(BJ)": 21.9, "r²SCAN-D4": 9.7, "range": "28.3 kJ/mol, 113% of their mean size", "signs": "agree"}, "of_which_zero_point_kJ_mol": -15.1, "entropy_at_298_K_J_mol_K": -122.2, "parting": ["C–H 2.17 Å, order 0.08"], "forming": ["Br–H 1.44 Å, order 0.88"], "other_bonds_between_the_two": ["Al–Br 2.95 Å, order 0.22"], "charge_on_the_first_reactants_atoms_e": -0.02, "spin_on_them": 0.93, "structure_Å": "Al 0.00 0.00 0.00; C -0.53 1.01 1.58; H -1.50 0.90 2.10; H 0.58 -0.63 2.45; H 0.06 1.83 2.01; C 1.53 0.50 -1.09; H 1.92 -0.37 -1.64; H 1.26 1.27 -1.83; H 2.35 0.91 -0.47; C -3.51 -1.15 -0.46; H -3.53 -0.06 -0.31; H -3.59 -1.35 -1.54; H -4.38 -1.59 0.04; C -2.21 -1.74 0.08; H -2.15 -1.52 1.16; C -2.14 -3.25 -0.10; H -1.20 -3.65 0.30; H -2.98 -3.75 0.42; H -2.19 -3.51 -1.17; O -1.11 -1.15 -0.59; Br 1.33 -1.76 1.95"}], "lowest_complexes_found": [{"what": "the reactants' complex", "enthalpy_over_the_free_reactants_at_298_K_kJ_mol": {"ωB97M-V": -114.9, "PW6B95-D3(BJ)": -130.9, "PBE0-D3(BJ)": -134.7, "r²SCAN-D4": -153.1, "range": "38.2 kJ/mol, 29% of their mean size", "signs": "agree"}, "entropy_at_298_K_J_mol_K": -121.9, "parting": ["C–H 1.09 Å, order 0.94"], "forming": ["Br–H 3.42 Å, order 0.00"], "other_bonds_between_the_two": ["Al–Br 2.28 Å, order 1.07"], "charge_on_the_first_reactants_atoms_e": 0.23, "spin_on_them": 0.96}]}], "rates": {"°C": [100, 200, 300, 400], "log10_rate_constant_cm3_per_molecule_and_s": {"ωB97M-V": [-18.1, -16.8, -15.9, -15.2], "PW6B95-D3(BJ)": [-17.1, -16.0, -15.2, -14.6], "PBE0-D3(BJ)": [-15.9, -15.0, -14.4, -14.0], "r²SCAN-D4": [-14.2, -13.7, -13.3, -13.0], "range": [3.9, 3.1, 2.6, 2.2]}, "ωB97M-V_log10_chance_per_collision": [-8.6, -7.4, -6.5, -5.9], "ωB97M-V_limited_at_300_°C_by": "a saddle", "ωB97M-V_tunnelling_factor_at_the_highest_saddle": [1.0, 1.0, 1.0, 1.0]}, "doubts": ["Some of these results are doubtful; see the notes after them."], "notes_on_the_results": {"doubts": ["At 100 °C and 1 bar a complex's free energy in ωB97M-V is 69 kJ/mol under both the free reactants' and the products'. So once collisions have cooled it the pair can be held there, and the products may come far more slowly than this rate, which counts only free reactants."]}, "run_times": ["search over shapes, conformers and spins, with the learned potential OrbMol-v2, 3 runs (2 to 20 atoms): 14 to 78 s each on 4 vCPUs (AMD EPYC).", "ωB97X-D3(BJ) relaxations and vibrations, and single points in four functionals, in PySCF, 2 runs (19 to 20 atoms): 726 to 1,103 s each on 8 vCPUs (AMD EPYC).", "ωB97X-D3(BJ) relaxations and vibrations, and single points in four functionals, in PySCF, 2 runs (1 to 2 atoms): 7 to 10 s each on 4 vCPUs (AMD EPYC).", "search for a reaction's path, with the learned potential OrbMol-v2, 2 runs (21 atoms): 828 to 839 s each on 16 vCPUs (AMD EPYC).", "ωB97X-D3(BJ) saddle search and vibrations, and single points in four functionals, in PySCF (21 atoms): 3,982 s on 8 vCPUs (AMD EPYC).", "ωB97X-D3(BJ) relaxation of a complex, its vibrations, and single points in four functionals, in PySCF (21 atoms): 1,743 s on 8 vCPUs (AMD EPYC).", "CCSD(T) in a triple-zeta basis, and MP2 in that and a quadruple-zeta one, in PySCF (20 atoms): 2,099 s on 16 vCPUs (Intel Xeon).", "CCSD(T) in a triple-zeta basis, and MP2 in that and a quadruple-zeta one, in PySCF, 2 runs (1 to 2 atoms): 5 to 6 s each on 4 vCPUs (AMD EPYC).", "CCSD(T) in a triple-zeta basis, and MP2 in that and a quadruple-zeta one, in PySCF (19 atoms): 11,854 s on 32 vCPUs (Intel Xeon)."]}